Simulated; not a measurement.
{"formula": "Mg3Ag13", "space_group": "P4mm", "property": "plasma frequency and Fermi velocity", "method": {"name": "r²SCAN", "program": "The DFT code and BoltzTraP2 26.3.1", "known_error": "In our tests on 28 metals, its plasma frequencies missed the measured ones by 13% in the median and were mostly too high, most of all in the magnets Fe and FeSn, at 1.7 and 2.6 times the measured."}, "notes": ["BoltzTraP2 interpolated the bands from 8976 irreducible k-points. The sums over the Fermi surface are at 300 K, without spin–orbit coupling. The plasma frequency is Drude's, unscreened. All electrons are taken to have one mean free path λ, which isn't calculated. Correlations that make electrons heavier are left out."], "values": {"plasma_frequency_eV": 7.23, "rms_fermi_velocity_1e5_m_per_s": 11.8, "resistivity_times_mean_free_path_1e-16_ohm_m2": 11.5, "lowest_plasma_frequency_eV": 6.41, "highest_plasma_frequency_eV": 7.6, "resistivity_times_mean_free_path_along_best_axis_1e-16_ohm_m2": 10.6, "resistivity_times_mean_free_path_along_worst_axis_1e-16_ohm_m2": 14.0}, "structure": {"cell": {"a": 4.112, "c": 16.453}, "sites": [["Mg", "1a", 0, 0, 0], ["Mg", "1a", 0, 0, 0.2521], ["Mg", "1b", 0.5, 0.5, 0.5004], ["Ag", "1a", 0, 0, 0.5013], ["Ag", "1a", 0, 0, 0.7499], ["Ag", "1b", 0.5, 0.5, 0.0014], ["Ag", "1b", 0.5, 0.5, 0.2493], ["Ag", "1b", 0.5, 0.5, 0.752], ["Ag", "2c", 0.5, 0, 0.1256], ["Ag", "2c", 0.5, 0, 0.3757], ["Ag", "2c", 0.5, 0, 0.6258], ["Ag", "2c", 0.5, 0, 0.876]], "relaxed_in": "r²SCAN", "starting_structure": "a guess, made by putting other elements into another crystal's structure, and relaxing or resizing it with learned potentials"}, "ground_state": {"method": "r²SCAN", "program": "dft", "energy_above_hull_meV_per_atom": 0, "magnetic_order": "none"}, "notes_on_the_results": {"notes": ["The plasma frequency is 7.60 eV in the ab plane and 6.41 along c, with a root mean square of 7.23. On their own k-mesh, these sums have 0.25 states per eV and atom at the Fermi level.", "The resistivity times λ is 10.6 × 10⁻¹⁶ Ω m² in the ab plane and 14.0 along c, with a harmonic mean of 11.5."]}, "run_times": {"this_property": ["r²SCAN single point with band energies, 32 runs (16 atoms, 196 k-points): from 11 s (bands at 40 k-points) to 3.4 min (bands at 598 k-points) on 16 vCPUs, summing to 49 min.", "BoltzTraP2, band interpolation and Boltzmann transport, 5 runs (16 atoms, 10 bands): from 19 s (40 irreducible k-points) to 26 s (1,224 irreducible k-points) on 4 vCPUs (Intel Xeon), summing to 1.8 min.", "BoltzTraP2, band interpolation and Boltzmann transport, 2 runs (16 atoms, 10 bands): 74 s (3,174 irreducible k-points) and 7.2 min (8,976 irreducible k-points) on 32 vCPUs (AMD EPYC).", "Together these used 18 vCPU-hours."]}}